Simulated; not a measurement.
{"material": "I4₁md TaAs(001) on Cmce Bi₂TeO₆(010)", "family": "metals on semiconductors and insulators", "design": {"substrate": "Bi2TeO6", "film": "TaAs", "fit": 1}, "method": "One abrupt interface between two stoichiometric slabs in vacuum, at 0 K, with the film strained to the substrate. The bulk runs that line the slabs up are on that build too, but HSE06's edges are from an earlier one, and keep the places that they have there against the middle of r²SCAN+rVV10's gap. Indices are on the axes of each space group's standard setting. Each crystal was relaxed beforehand in r²SCAN+rVV10 in VASP. The learned potential PET-MAD ranked its faces and endings, and with D3 chose the arrangement, and but for magnetic metals and some other magnets set the film's thinning and inner displacements and each slab's far face, which DFT holds as they are. On earlier builds of our DFT code (PAW, 480 eV, dipole correction), r²SCAN+rVV10 first relaxed up to 6 Å on each side of the interface, and the same atoms of each slab alone, for up to three pairs of endings. The reported pair is the one that then had the highest work of separation less the cost of its two cuts, which is the potential's less what the bare slabs gain in DFT. The (001) of TaAs is cut with its metal outermost. Wherever its bare slab's outer plane isn't yet wholly of As, the method starts that slab again with its outer bilayer slid and turned over, so that each Ta lies over an atom of As in the next bilayer, and each As over one of Ta. The film is then joined to the substrate again. PET-MAD, with D3, tries 48 placings of the two relaxed slabs as rigid bodies, though not with the film mirrored, which would differ here, and r²SCAN+rVV10 relaxes the best. That cell ends 1.31 J/m² above the first, so the first is reported. In the reported joined cell, TaAs's outer plane is still wholly of Ta. The other bare slab is the search's own, and may not be its lowest. Band edges are those of the unstrained bulk crystals in HSE06, plus any spin–orbit shift, lined up by the atoms' potentials in each slab's middle, and followed to the interface along any field there. The spin–orbit shifts of Bi₂TeO₆ are HSE06's own, on that build. They're how far the whole zone's edges move, against the mean potential, when the coupling is turned on.", "check_against_measurements": {"summary": "The barriers were compared with published measurements on 249 pairs, whatever face was measured and with a pair's two barriers related by its measured gap, and were 0.45 eV off for electrons and 0.53 for holes (root mean square), with the largest misses on wide gaps. Their differences between two substrates under one metal beat predicting none, though for electrons only narrowly without the gaps of over 5 eV, but those between two metals on one substrate didn't: they were 0.44 eV off against 0.38, though 70% of those measured at 0.2 eV or more had the right sign. The works were compared with those of 62 pairs, mostly from liquid drops on ceramics or glass and then raised by 28% (the median by which the solid metals' calculated surface energies exceed their liquids' measured surface tensions), and were 0.76 J/m² too high on average, most of all on nitrides, SiC and diamond, and their differences were worse than predicting none (1.04 against 0.54 J/m²). The dipole is unchecked. Where two metals' barriers were calculated to differ by 0.65 eV or more, the measured difference was typically a third of that, so a ranking of metals is the calculation's, and may not hold in real contacts. The 25 electron barriers that were calculated at 0.6 eV or less, with 1.5 eV or more for holes, were 0.5 eV too low on average. About a fifth of the library was added after this comparison: most of its magnets, ordered alloys and semimetals, every crystal of over 24 atoms, and those with Pr, Nd or a noble gas. Eleven electron barriers with those metals, seven of them Cr's, were then 0.77 eV off, or 0.43 without Cr on BN, which was 2.2 eV too low. Three more were stopped unfinished.", "properties": {"electron barrier": {"bar": "missed, with an error in a change of substrate of 0.63 eV, against a bar of 0.40 and 1.31 for predicting no change", "least_change_taken_as_resolved": "0.65 eV"}, "hole barrier": {"bar": "missed, with an error in a change of substrate of 0.80 eV, against a bar of 0.40 and 1.71 for predicting no change", "least_change_taken_as_resolved": "0.8 eV"}}, "failed": {"a barrier's change between two metals on one substrate": "an error of 0.44 eV, against a bar of 0.40 and 0.38 for predicting no change", "work of separation": "an error in a change of 1.04 J/m², against a bar of 0.45 and 0.54 for predicting no change"}}, "known_limit": "Against measurements of liquid metals on crystals with a gap, this method's works of separation did worse than predicting no change. They are those of ideal, clean faces, and can be many times the measured ones, above all on diamond, SiC and nitrides. Our DFT code often warns that a k-mesh, which is shifted off Γ, lacks the crystal's symmetry. For 107 bulk crystals with that warning, the HSE06 gaps were within 0.1 eV of VASP's. Its effect on the slabs is untested.", "warnings": ["Nothing tests how far the two crystals would react in time, or whether this interface could be grown. Other faces, endings or oxygen contents can give very different values."], "caution": "Some of these results are doubtful; see the notes after them.", "substrate": {"formula": "Bi2TeO6", "space_group": "Cmce", "lattice_lengths_A": [5.362, 16.491, 5.373], "face": "(010)", "cells_in_the_ending": 1, "outer_planes_before_relaxing": "O₂, Bi₂ at 1.3 Å, O₂ at 2.3 Å (the cut goes through a plane of O₄, and leaves it partly filled, with O₂)", "on_the_relaxed_bare_face": "each element's outermost atom lies at a depth of 0.0 Å for O, 0.1 Å for Bi and 4.1 Å for Te", "hse06_gap_eV": 2.93, "r2scan_rvv10_gap_without_spin_orbit_coupling_eV": 2.15, "spin_orbit_coupling_included": true, "bare_ionisation_energy_eV": null, "bare_electron_affinity_eV": null}, "film": {"formula": "TaAs", "space_group": "I4_1md", "lattice_lengths_A": [3.437, 3.437, 11.67], "face": "(001)", "cells_in_the_ending": 1, "outer_planes_before_relaxing": "Ta, As at 1.0 Å, Ta at 2.9 Å", "on_the_relaxed_bare_face": "each element's outermost atom lies at a depth of 0.0 Å for As and 1.1 Å for Ta", "note": "The lattice lengths are the unstrained crystal's, and the bare levels the strained film's.", "bare_work_function_eV": 4.31}, "fit": "5 cells of TaAs(001) on 2 of Bi₂TeO₆(010), with [120] along [10-1], in 57.6 Å² and 148 atoms; the film is strained by −1.1% and −1.3% in the plane and +1.3% along its normal", "values": {"electron_barrier_eV": 0.18, "hole_barrier_eV": 2.74, "work_of_separation_J_per_m2": 1.96, "shortest_distance_across_A": 1.96, "interface_dipole_eV": null}, "standard_errors": {}, "definitions": {"electron_barrier_eV": "The substrate's conduction edge less the Fermi level.", "hole_barrier_eV": "The Fermi level less the substrate's valence edge.", "work_of_separation_J_per_m2": "The energy to part the interface into two relaxed slabs, with the film still strained.", "shortest_distance_across_A": "The shortest distance between an atom of the substrate and one of the film.", "interface_dipole_eV": "How far joining raises the film's levels against the substrate's, from where a common vacuum level puts them."}, "search": ["the learned potential PET-MAD, with D3's dispersion, relaxed 32 placings, and has a work of separation of 4.22 J/m² for this one, against its own bare slabs", "Bi₂TeO₆ ends, before relaxing and in one cell of its face, in O₂, Bi₂ at 1.3 Å, O₂ at 2.3 Å (the cut goes through a plane of O₄, and leaves it partly filled, with O₂)", "TaAs ends, before relaxing and in one cell of its face, in Ta, As at 1.0 Å, Ta at 2.9 Å"], "other_endings": [], "bonding": "shortest distance across 1.96 Å (Ta–O, the film's atom first); contacts within 1.17 times their covalent radii and 0.7 Å of both atoms' shortest: Ta–O 13.9 per nm² at 1.96–2.27 Å", "structure": {"cell_A": [[5.362, 5.373, 0.0], [-5.362, 5.373, 0.0], [0.0, 0.0, 50.4]], "symbols": "O O Bi Bi O O O O Te Te O O O O Bi Bi O O O O Bi Bi O O O O Te Te O O O O Bi Bi O O O O Bi Bi O O O O Te Te O O O O Bi Bi O O O O Bi Bi O O O O Te Te O O O O Bi Bi O O O O Bi Bi O O O O Te Te O O O O Bi Bi O O O O Bi Bi O O O O Te Te O O O O Bi Bi O O As Ta As Ta As Ta As Ta As Ta As Ta As Ta As Ta As Ta As Ta As Ta As Ta As Ta As Ta As Ta As Ta As Ta As Ta As Ta As Ta", "substrate_atoms": 108, "positions_from_the_learned_potential_A": [[-1.41, 7.09, 7.08], [-4.09, 6.35, 7.08], [-2.46, 5.68, 8.13], [0.22, 2.38, 8.14], [-2.83, 7.49, 9.41], [-0.15, 5.94, 9.41], [-1.14, 9.15, 10.72], [1.54, 4.29, 10.72], [2.64, 2.68, 11.22], [-0.04, 5.38, 11.21], [1.06, 1.59, 11.68], [-1.62, 6.47, 11.68], [2.68, 3.08, 13.05], [-0.0, 10.35, 13.05], [2.68, 5.32, 14.07], [-0.0, 8.11, 14.07], [1.34, 4.03, 15.33], [4.02, 4.03, 15.33], [-4.02, 6.72, 15.37], [-1.34, 6.72, 15.37], [0.0, 0.05, 16.64], [-2.68, 8.01, 16.64], [-0.0, 7.67, 17.65], [-2.68, 5.77, 17.65], [1.34, 4.03, 19.03], [-1.34, 9.4, 19.03], [-0.0, 8.06, 19.48], [-2.68, 5.37, 19.48], [-1.34, 6.72, 19.92], [1.34, 1.34, 19.92], [-0.0, 8.45, 21.3], [2.68, 4.98, 21.3], [-0.0, 10.69, 22.31], [2.68, 2.74, 22.31], [4.02, 4.03, 23.58], [1.34, 4.03, 23.58], [-1.34, 6.72, 23.62], [-4.02, 6.72, 23.62], [-2.68, 5.43, 24.89], [0.0, 2.63, 24.89], [-2.68, 7.67, 25.9], [-0.0, 5.77, 25.9], [-1.05, 9.13, 27.35], [1.66, 4.33, 27.44], [-2.63, 8.05, 27.74], [-5.32, 5.36, 27.75], [1.08, 1.65, 28.16], [-1.59, 6.43, 28.16], [2.75, 3.06, 29.66], [0.18, 5.1, 29.66], [3.32, 5.06, 30.65], [0.88, 7.82, 30.93], [1.52, 4.51, 32.08], [-0.97, 8.83, 32.04], [-1.41, 1.72, 7.08], [1.27, 6.35, 7.08], [2.91, 5.68, 8.13], [0.22, 7.75, 8.14], [2.53, 7.49, 9.41], [-0.15, 0.56, 9.41], [-1.14, 3.77, 10.72], [-3.82, 4.29, 10.72], [2.64, 8.05, 11.22], [5.32, 5.38, 11.21], [1.06, 6.96, 11.68], [3.74, 6.47, 11.68], [-2.68, 3.08, 13.05], [-0.0, 4.98, 13.05], [-2.68, 5.32, 14.07], [-0.0, 2.74, 14.07], [1.34, 9.4, 15.33], [-1.34, 4.03, 15.33], [1.34, 6.72, 15.37], [-1.34, 1.34, 15.37], [0.0, 5.43, 16.64], [2.68, 8.01, 16.64], [-0.0, 2.29, 17.65], [2.68, 5.77, 17.65], [-4.02, 4.03, 19.03], [-1.34, 4.03, 19.03], [-0.0, 2.69, 19.48], [2.68, 5.37, 19.48], [4.02, 6.72, 19.92], [1.34, 6.72, 19.92], [-0.0, 3.08, 21.3], [-2.68, 4.98, 21.3], [-0.0, 5.32, 22.31], [-2.68, 2.74, 22.31], [-1.34, 4.03, 23.58], [1.34, 9.4, 23.58], [-1.34, 1.34, 23.62], [1.34, 6.72, 23.62], [2.68, 5.43, 24.89], [0.0, 8.01, 24.89], [2.68, 7.67, 25.9], [-0.0, 0.39, 25.9], [-0.95, 3.7, 27.62], [-3.67, 4.33, 27.42], [-2.66, 2.69, 27.74], [0.05, 5.45, 27.75], [1.08, 7.08, 28.18], [3.79, 6.46, 28.2], [-2.51, 3.05, 29.68], [0.02, 10.3, 29.61], [-3.04, 6.54, 31.13], [-0.28, 3.03, 30.05], [-3.92, 4.4, 32.11], [-0.92, 3.47, 32.13], [-0.81, 3.44, 43.32], [0.26, 1.29, 42.34], [-2.42, 3.98, 40.33], [-1.34, 1.83, 39.33], [2.42, 7.77, 37.38], [3.49, 5.62, 36.41], [-1.31, 1.75, 34.37], [-0.24, 10.34, 33.35], [-2.96, 7.74, 43.32], [-1.88, 5.59, 42.34], [0.8, 2.91, 40.33], [-3.49, 6.13, 39.33], [0.27, 1.31, 37.38], [-4.03, 4.54, 36.4], [-3.49, 6.17, 34.42], [-2.39, 3.94, 33.34], [3.48, 5.59, 43.32], [-0.81, 8.82, 42.34], [1.87, 6.13, 40.33], [2.95, 3.98, 39.33], [1.33, 4.51, 37.38], [-2.94, 7.74, 36.4], [2.96, 4.01, 34.53], [-1.37, 7.33, 33.46], [-4.03, 4.52, 43.32], [2.41, 7.74, 42.34], [-0.27, 10.43, 40.33], [0.8, 8.28, 39.33], [-0.8, 8.83, 37.39], [0.26, 6.67, 36.41], [0.85, 8.24, 34.5], [1.85, 6.06, 33.42], [0.26, 6.67, 43.32], [1.34, 4.52, 42.34], [-1.34, 7.21, 40.33], [-0.27, 5.06, 39.33], [-1.88, 5.58, 37.38], [-0.81, 3.44, 36.35], [-0.32, 5.13, 34.44], [0.87, 3.02, 33.3]], "relaxed_positions_A": [[-1.41, 7.09, 7.08], [-4.09, 6.35, 7.08], [-2.46, 5.68, 8.13], [0.22, 2.38, 8.14], [-2.83, 7.49, 9.41], [-0.15, 5.94, 9.41], [-1.14, 9.15, 10.72], [1.54, 4.29, 10.72], [2.64, 2.68, 11.22], [-0.04, 5.38, 11.21], [1.06, 1.59, 11.68], [-1.62, 6.47, 11.68], [2.68, 3.08, 13.05], [0.0, 10.35, 13.05], [2.68, 5.32, 14.07], [0.0, 8.11, 14.07], [1.34, 4.03, 15.33], [4.02, 4.03, 15.33], [-4.02, 6.72, 15.37], [-1.34, 6.72, 15.37], [0.0, 0.05, 16.64], [-2.68, 8.01, 16.64], [0.0, 7.67, 17.65], [-2.68, 5.77, 17.65], [1.34, 4.03, 19.03], [-1.34, 9.4, 19.03], [0.0, 8.06, 19.48], [-2.68, 5.37, 19.48], [-1.34, 6.72, 19.92], [1.34, 1.34, 19.92], [0.0, 8.45, 21.3], [2.68, 4.98, 21.3], [0.0, 10.69, 22.31], [2.68, 2.74, 22.31], [4.02, 4.03, 23.58], [1.34, 4.03, 23.58], [-1.34, 6.72, 23.62], [-4.02, 6.72, 23.62], [-2.68, 5.43, 24.89], [0.0, 2.63, 24.89], [-2.68, 7.67, 25.9], [0.0, 5.77, 25.9], [-1.08, 9.16, 27.31], [1.64, 4.31, 27.37], [-2.63, 8.04, 27.73], [-5.33, 5.36, 27.74], [1.09, 1.63, 28.1], [-1.57, 6.42, 28.11], [2.72, 3.04, 29.59], [0.18, 5.06, 29.61], [3.34, 5.02, 30.73], [0.47, 7.27, 31.02], [1.53, 4.46, 32.04], [-0.92, 8.92, 32.03], [-1.41, 1.72, 7.08], [1.27, 6.35, 7.08], [2.91, 5.68, 8.13], [0.22, 7.75, 8.14], [2.53, 7.49, 9.41], [-0.15, 0.56, 9.41], [-1.14, 3.77, 10.72], [-3.82, 4.29, 10.72], [2.64, 8.05, 11.22], [5.32, 5.38, 11.21], [1.06, 6.96, 11.68], [3.74, 6.47, 11.68], [-2.68, 3.08, 13.05], [0.0, 4.98, 13.05], [-2.68, 5.32, 14.07], [0.0, 2.74, 14.07], [1.34, 9.4, 15.33], [-1.34, 4.03, 15.33], [1.34, 6.72, 15.37], [-1.34, 1.34, 15.37], [0.0, 5.43, 16.64], [2.68, 8.01, 16.64], [0.0, 2.29, 17.65], [2.68, 5.77, 17.65], [-4.02, 4.03, 19.03], [-1.34, 4.03, 19.03], [0.0, 2.69, 19.48], [2.68, 5.37, 19.48], [4.02, 6.72, 19.92], [1.34, 6.72, 19.92], [0.0, 3.08, 21.3], [-2.68, 4.98, 21.3], [0.0, 5.32, 22.31], [-2.68, 2.74, 22.31], [-1.34, 4.03, 23.58], [1.34, 9.4, 23.58], [-1.34, 1.34, 23.62], [1.34, 6.72, 23.62], [2.68, 5.43, 24.89], [0.0, 8.01, 24.89], [2.68, 7.67, 25.9], [0.0, 0.39, 25.9], [-0.98, 3.73, 27.48], [-3.73, 4.28, 27.33], [-2.68, 2.69, 27.73], [0.05, 5.42, 27.73], [1.09, 7.03, 28.11], [3.8, 6.47, 28.17], [-2.52, 3.11, 29.57], [0.03, 10.31, 29.55], [-3.07, 6.45, 31.11], [-0.35, 2.99, 30.1], [-3.87, 4.5, 32.23], [-0.96, 3.51, 32.11], [-0.79, 3.46, 43.37], [0.28, 1.31, 42.39], [-2.4, 3.99, 40.38], [-1.33, 1.84, 39.38], [2.43, 7.77, 37.41], [3.51, 5.63, 36.42], [-1.32, 1.76, 34.37], [-0.2, 10.34, 33.41], [-2.94, 7.75, 43.37], [-1.86, 5.6, 42.39], [0.82, 2.92, 40.38], [-3.47, 6.14, 39.38], [0.28, 1.32, 37.41], [-4.01, 4.54, 36.39], [-3.47, 6.22, 34.47], [-2.38, 3.98, 33.38], [3.5, 5.6, 43.37], [-0.79, 8.83, 42.39], [1.89, 6.14, 40.38], [2.96, 3.99, 39.38], [1.34, 4.53, 37.41], [-2.93, 7.75, 36.44], [2.97, 4.0, 34.55], [-1.36, 7.34, 33.46], [-4.01, 4.53, 43.37], [2.43, 7.75, 42.39], [-0.25, 10.44, 40.38], [0.82, 8.29, 39.38], [-0.78, 8.84, 37.42], [0.28, 6.68, 36.43], [0.87, 8.22, 34.49], [1.84, 6.02, 33.39], [0.28, 6.68, 43.37], [1.35, 4.53, 42.39], [-1.33, 7.22, 40.38], [-0.25, 5.07, 39.38], [-1.87, 5.58, 37.42], [-0.8, 3.44, 36.36], [-0.31, 5.14, 34.47], [0.88, 3.0, 33.34]], "largest_force_eV_per_A": 0.1}, "notes_on_the_results": {"warnings": ["The slab of Bi₂TeO₆ carries a field, by which its levels are put 0.27 eV lower at the interface than in its middle. The values are less sure for that.", "Bi₂TeO₆'s bare levels, and so the dipole, are those of its partly filled plane, and may be far from a real surface's. So may the line-up, where the crystals hardly bond.", "TaAs has few states at its Fermi level, which its faces, strain or doping can therefore move, and it's calculated without spin–orbit coupling.", "The joined cell has rearranged, moving an atom of Bi in Bi₂TeO₆ by 1.3 Å, and another search could end elsewhere.", "The crystals have begun to react or mix, and the values include that. These atoms have lost at least half of their shortest bonds to their own crystal, and are bonded to the other: 3 O of Bi₂TeO₆ (from Bi to Ta).", "Alone, the slab of Bi₂TeO₆ has rearranged, moving an atom of O by 2.5 Å. Its bare levels are that slab's, and the work is measured against it.", "Alone, the slab of TaAs has rearranged, moving an atom of Ta by 2.1 Å. Its bare levels are that slab's, and the work is measured against it.", "The new slab is one more start, and not a search of the face's reconstructions, and the second joined cell is one more placing. A lower joined cell would have a higher work, and could have another line-up and dipole. The comparison with measurements had each search's own bare slabs and joined cell, so it doesn't test a work that is found this way.", "The comparison with measurements had no search of the whole zone, and took every spin–orbit shift from r²SCAN, so it doesn't test how the edges of Bi₂TeO₆ are found here."], "why_null": "Values of bare_ionisation_energy_eV, bare_electron_affinity_eV and interface_dipole_eV that aren't known to be sound are left out."}, "run_times": ["structure search with the learned potential PET-MAD and D3 (148 atoms): 402 s on 16 vCPUs (AMD EPYC).", "r²SCAN+rVV10 potentials and edges of a bulk crystal in our DFT code (18 atoms): 8 s on 16 vCPUs (AMD EPYC).", "HSE06 band edges of a bulk crystal in our DFT code (18 atoms): 26 s on 16 vCPUs (Intel Xeon).", "r²SCAN+rVV10 relaxation of a slab in our DFT code, 3 runs (40 to 148 atoms): 37 to 779 s each on 16 vCPUs (Intel Xeon).", "r²SCAN+rVV10 single point of a slab in our DFT code (148 atoms): 473 s on 60 vCPUs (Intel Xeon).", "r²SCAN+rVV10 single point of a slab in our DFT code, 2 runs (40 to 108 atoms): 100 to 659 s each on 16 vCPUs (Intel Xeon).", "r²SCAN+rVV10 single point of a slab in our DFT code, 3 runs (108 to 148 atoms): 174 to 607 s each on 32 vCPUs (AMD EPYC, Intel Xeon).", "r²SCAN+rVV10 single point of a slab in our DFT code, 2 runs (40 atoms): 95 to 103 s each on 8 vCPUs (AMD EPYC).", "potentials and band edges of a bulk crystal in our DFT code, in r²SCAN+rVV10 (18 atoms): 21 s on 16 vCPUs (Intel Xeon).", "r²SCAN+rVV10 relaxation of a slab in our DFT code (40 atoms): 80 s on 8 vCPUs (AMD EPYC).", "search of a film's placings with the learned potential PET-MAD and D3 (148 atoms): 78 s on 16 vCPUs (AMD EPYC).", "r²SCAN+rVV10 relaxation of a slab in our DFT code, 2 runs (148 atoms): 137 to 2,676 s each on 16 vCPUs (AMD EPYC, Intel Xeon).", "HSE06 band edges of Bi₂TeO₆, at listed points and over the zone, in our DFT code (18 atoms): 26 s on 16 vCPUs (AMD EPYC).", "HSE06 band edges of Bi₂TeO₆ over the zone, without and with spin–orbit coupling, each started from r²SCAN, in our DFT code (18 atoms): 142 s on 16 vCPUs (Intel Xeon)."]}